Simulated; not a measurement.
{"film": "amorphous In–Ga–Zn oxide (In:Ga:Zn = 4:2:3)", "defect": "one F in place of an O", "series": "F atoms in place of O in amorphous In–Ga–Zn oxide (In:Ga:Zn = 4:2:3), from site to site", "method": "Plane-wave PAW DFT in our DFT code, at the one k-point (¼, ¼, ¼) and at the film's own fixed lattice. r²SCAN found the structures, with the middle of a smooth cutoff at 330 eV in the searches and then at 540 eV. HSE06, DD-PBE0 and HISS are single points at those structures, at 510 eV. DD-PBE0 has 1/ε∞ = 0.267 of exact exchange, by the film's calculated ε∞, and HISS is a double range-separated hybrid. An even number of electrons was relaxed without spin, and then tested for a lower magnetic state in r²SCAN, but not in the hybrids. \"HSE06, relaxed\" is no single point, but has each structure converged again in HSE06. At each charge DFT relaxed starting structures about the site. Where a first round of those gave a form of the wanted sort, with an even number of electrons, a learned potential proposed more. The lowest form of that sort was taken, which needn't be the lowest in the cell. Where hops were searched, it then settled, step by step, into any lower minimum that it reaches with its charge kept, either over less than 0.2 eV or, if that minimum is no hop away, by a way no higher than its lowest hop. The film wasn't annealed about it. At +1 it's the ion F⁻ at the chosen O's site, or within 2.5 Å of it. At −1, r²SCAN searched for a form that traps two further electrons on metals, of which one lies within 4.2 Å of that site or of the ion. Where there is none, or the level (+1/−1) lies over the conduction edge, it's a shallow donor as far as this search shows, and any such trap is at most metastable. Its starts had the ion at or beside its site, so that form and level are for an ion that has had no time to diffuse away. Parting into a neutral vacancy and a distant ion is often lower, and is estimated apart, where both were calculated. That adds the vacancy's formation energy to that of the added ion that is its cell's lowest in r²SCAN, with no interaction or barrier. Charge 0 wasn't searched, since all three traps of one electron that we tested gave it to the band in a larger cell. A hop moves the defect by over 1.5 Å, or changes which anions are bonded to each other. It keeps its charge all the way, and in r²SCAN has a barrier back of at least 0.15 eV. Ways on which the charge leaves for a band weren't aimed at, and don't count. A move of under 2.5 Å counts only if the ion both loses a metal and gains one. Changing places with an O was hardly searched. A hop may only cross the void that it's in, and leaving that can take several times as much, so the lowest doesn't show how mobile it is. Its hops were aimed at places between the film's atoms. Most leave its own site vacant, though an O may move in. Those by way of a second vacancy, which may be far lower, weren't searched. A hop's barrier is r²SCAN's highest saddle over the start, with no zero-point energy or correction for images. Where it has several, those within 0.1 eV of that one were tested too, and some lower ones, as where its prefactor is large. Its rate adds the waiting time over any of them that lengthens the wait by a quarter or more in some method. An untested one may still be the slowest. A rate is along that one way, and counts no time in any minimum but the start. A hop's end may fall further. A single hop may be undone, so these aren't the activation energies of diffusion. Climbing-image nudged elastic bands (NEBs) ran towards the likeliest neighbouring minima. A saddle was sought at each hump, and any that converged was relaxed down both sides, until saddles, or NEBs with no hump, joined the two ends, or a few rounds had run. The lowest hops found are given, with each sort of end in turn. Rates are from harmonic transition-state theory with quantum modes and no thermal expansion, times Skodje and Truhlar's tunnelling factor for a parabolic barrier. A prefactor is one saddle's rate divided by exp(−barrier/kT), so it includes the zero-point energy, which the barrier leaves out. Every method's rate has r²SCAN's prefactor, in which any other mode within 15 cm⁻¹ of zero counts as 15. The modes are the whole cell's, at the lower cutoff. Structures and charges are r²SCAN's. A way that was still unjoined after a few rounds of NEBs was dropped, unless those put it under every joined hop, in which case more were run. In, Ga and Zn count as bonded to O, F or N within 2.65, 2.35 and 2.5 Å, and to Cl within 0.35 more. Two anions are bonded within 2.1 Å, or 2.3 with Cl. A metal's count of O leaves out an added O₂. Its bond to O is broken or made if it passes that length by 0.15 Å on both sides.", "film's_making": "The film is modelled by 6 cubic, periodic and stoichiometric cells of 168 atoms, with no surface and no hydrogen of their own. A learned potential cooled each from a melt, at 10 K/ps from 1,900 to 700 K, at no pressure. 2 more of this film's cells were dropped for beginning to crystallise. r²SCAN relaxed the cells to zero pressure, though a cube keeps a shear stress of about 1 GPa, and aged them: it put a vacancy (neutral, and +2) or a proton at each O, or a hydride beside each metal atom, relaxed, undid that and relaxed again, and kept any form that was over 0.04 eV lower with no O–O or metal–metal bond. A wider search can still find lower ones. A sputtered or ALD film isn't made so, and its structure may differ.", "known_errors": "At 14 sites of seven such defects in two compositions, r²SCAN's search was repeated with about twice the starts and paths. Two, of F and Cl in an O's place, found lower starts and hadn't ended. Of the others' 14 lowest barriers, eight stayed within 0.05 eV, and six fell, by 3 to 23%, so a lower hop is often missed. Converged again in cells four times as large, in r²SCAN at the lower cutoff, 13 barriers moved by 0.06 eV (root mean square; 4% of their mean), and one of them by about 20%. Another, which moves 26 atoms, didn't converge there. At the same structures, 94 r²SCAN barriers, none of them O₂'s, differed in VASP by 0.05 eV (root mean square; 4% of their mean), and the oxide ion's by 9%. Against the RPA at the same structures, 131 barriers of F, Cl, N₂ and the oxide ion differed by 8% in r²SCAN, 4% in HSE06, 5% in DD-PBE0 and 14% in HISS (root mean squares, over their mean of 1.3 eV). These defects' prefactors weren't tested, and nor was the harmonic approximation.", "lab_check": "We know of no measured barrier or rate that is surely this defect's, so these values are unchecked.", "cell": {"atoms": "In32 Ga16 Zn24 O96", "side_Å": 12.96, "film's_density_g/cm³": 6.04}, "site": "cell 4, site 80 (In3Zn), an O that was chosen at random, apart from its cell's others", "charges": [{"charge": "+1", "start": {"it_is": "a fluoride ion", "its_anions": [{"atom": "F", "its_metals_(and_how_many_O_each_has)": "Zn at 1.99 Å (3 O), In at 2.18 Å (4 O), In at 2.38 Å (5 O)", "Bader_charge_e": -0.78}]}, "search": "18 relaxations at neighbouring places, 14 NEBs and 16 saddles, some of which may be the same", "hops": [{"hop": "F moves to another place", "its_move_Å": 2.94, "its_metals": {"kept": "In2", "lost": "Zn", "gained": "In"}, "from_its_site_at_the_start_and_the_end_Å": [0.2, 3.1], "an_O_ends_within_1_Å_of_where_it_was": false, "saddles_on_the_way": 2, "film's_change": {"furthest_move": "F by 2.94 Å", "move_over_0.5_Å": "1 F and 3 O", "bonds_broken": "1 In–O and 1 Ga–O", "bonds_made": "1 Ga–O"}, "saddle": {"its_unstable_mode_moves_most": "F", "its_anions": [{"atom": "F", "its_metals_(and_how_many_O_each_has)": "In at 2.29 Å (5 O), In at 2.36 Å (4 O), Zn at 2.48 Å (4 O)", "Bader_charge_e": -0.82}], "atoms_within_3.5_Å_of_the_moving_F_xyz": "F 0.00 0.00 0.00; In 1.68 0.53 -1.47; In -1.78 0.93 -1.24; Zn 0.59 1.94 1.42; Zn -1.12 -0.46 2.21; O -0.13 0.79 -2.39; O -2.37 0.35 0.82; O 0.66 0.33 2.53; O 2.40 1.42 0.37; In -0.80 -2.87 -0.24; O 2.32 -1.47 -1.20; O -0.59 -2.33 1.84; In 2.82 -0.04 1.86", "imaginary_wavenumber_cm⁻¹": 142}, "end": {"it_is": "a fluoride ion", "its_anions": [{"atom": "F", "its_metals_(and_how_many_O_each_has)": "In at 2.10 Å (5 O), In at 2.41 Å (4 O), In at 2.65 Å (5 O)", "Bader_charge_e": -0.81}]}, "end_over_the_start_eV": {"r²SCAN": 1.5, "HSE06": 1.42, "DD-PBE0": 1.41, "HISS": 1.4, "HSE06, relaxed": 1.42}, "barrier_eV": {"r²SCAN": 1.98, "HSE06": 1.97, "DD-PBE0": 1.98, "HISS": 2.08, "HSE06, relaxed": 1.97}, "barrier's_range_across_methods": {"eV": 0.11, "percent_of_their_mean": 6}, "zero-point_change_eV": 0.01, "rates": {"100 °C": {"prefactor_THz": 1.9, "log10_of_the_rate_per_second": {"r²SCAN": -14.5, "HSE06": -14.3, "DD-PBE0": -14.4, "HISS": -15.8, "HSE06, relaxed": -14.3}, "range_in_decades": 1.5}, "250 °C": {"prefactor_THz": 2.0, "log10_of_the_rate_per_second": {"r²SCAN": -6.8, "HSE06": -6.6, "DD-PBE0": -6.7, "HISS": -7.7, "HSE06, relaxed": -6.7}, "range_in_decades": 1.1}, "400 °C": {"prefactor_THz": 2.1, "log10_of_the_rate_per_second": {"r²SCAN": -2.5, "HSE06": -2.4, "DD-PBE0": -2.5, "HISS": -3.2, "HSE06, relaxed": -2.4}, "range_in_decades": 0.8}}}], "barriers_of_the_other_hops_that_were_found,_in_r²SCAN_at_the_lower_cutoff_eV": [2.87, 2.91]}], "note_on_the_runs": "A run of rough relaxations has up to four, with the time of all and the steps of the longest.", "run_times": ["rough r²SCAN relaxations of a search, in our DFT code, 5 runs (168 atoms): 401 to 999 s each on 4 vCPUs (AMD EPYC).", "rough r²SCAN bands, with their saddles and descents, in our DFT code, 14 runs (168 atoms): 469 to 5,534 s each on 4 vCPUs (AMD EPYC, Intel Xeon).", "r²SCAN saddle search and single point, in our DFT code (168 atoms): 279 s on 8 vCPUs (Intel Xeon).", "single points in HSE06, DD-PBE0, HISS, with the search for lower states, in our DFT code, 2 runs (168 atoms): 44 to 49 s each on one H100.", "HSE06 saddle search and single point, in our DFT code (168 atoms): 32 s on one H100.", "r²SCAN relaxation and single point, in our DFT code (168 atoms): 368 s on 8 vCPUs (Intel Xeon).", "HSE06 relaxation and single point, in our DFT code (168 atoms): 23 s on one H100.", "the whole cell's rough r²SCAN force constants, by finite differences, in our DFT code, 2 runs (168 atoms): 213 to 216 s each on one H100."]}